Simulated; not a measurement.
{"series": "Diffusion of O as an interstitial along grain boundaries of TiSi2 (C54)", "what_changes": "the boundary", "about": "These values are gathered from the members' own records, and the series may have further members that aren't given here. A pair of members is compared in the methods that have both. The methods disagree on it if two put it in opposite orders, each by more than any stated margin, and it's otherwise too close to tell if one is within that margin. Signs are counted likewise. A percentage is null where the mean size is within the margin. Agreement between methods doesn't show that they're right.", "quantities": [{"quantity": "migration barrier in the easiest direction, in eV", "methods_and_checks": ["r²SCAN forms and saddles in the DFT code, from a learned potential's search, with the other methods as single points on those structures, scaled to their own lattices. They're at 0 K, with one defect in a small periodic cell. Each migration barrier counts from the lowest state in its own cell, so a boundary that binds the mover can have a higher one than the crystal and still carry more. A migration barrier leaves out the cost of forming the defect. Antisites weren't sought beside a guest, while one of the host's own defects stands for any small group that was found with that atom less or more. Too few measurements could be compared to pass or fail our migration barriers in conducting compounds. The mean error of r²SCAN was 1.56 eV for 3 loosely measured activation energies of guests in films of TiN (205% of their size, with all of ours too high). Such measurements disagree widely, and a film may have open gaps between its grains."], "members": [{"member": "(011) twin boundary", "r²SCAN": 0.78, "PBEsol": 0.68, "RPBE": 0.64}, {"member": "(101) twin boundary", "r²SCAN": 1.03, "PBEsol": 0.87, "RPBE": 0.85}, {"member": "(131) twin boundary", "r²SCAN": 1.46, "PBEsol": 1.39, "RPBE": 1.31}, {"member": "(113) twin boundary", "note": "For O as an interstitial, at the boundary: its route along [1-10] passes a form with an atom on another element's site, and such routes weren't sought systematically.", "r²SCAN": 1.59, "PBEsol": 1.65, "RPBE": 1.55}], "agreement": {"margin": 0.05, "all methods": {"on_each_member's_sign": {"agree": 4, "disagree": 0}, "on_each_pair's_order": {"agree": 6, "disagree": 0}}, "PBEsol against r²SCAN": {"on_each_member's_sign": {"agree": 4, "disagree": 0}, "on_each_pair's_order": {"agree": 6, "disagree": 0}, "mean_difference": -0.0675, "mean_absolute_difference_as_percent_of_the_mean_size": 8.0, "mean_absolute_difference_in_changes_between_members_as_percent_of_their_mean_size": 24.1}, "RPBE against r²SCAN": {"on_each_member's_sign": {"agree": 4, "disagree": 0}, "on_each_pair's_order": {"agree": 6, "disagree": 0}, "mean_difference": -0.128, "mean_absolute_difference_as_percent_of_the_mean_size": 10.5, "mean_absolute_difference_in_changes_between_members_as_percent_of_their_mean_size": 15.0}}}, {"quantity": "segregation energy of the lowest state, in eV (negative where it's bound)", "methods_and_checks": ["r²SCAN forms and saddles in the DFT code, from a learned potential's search, with the other methods as single points on those structures, scaled to their own lattices. They're at 0 K, with one defect in a small periodic cell. Each migration barrier counts from the lowest state in its own cell, so a boundary that binds the mover can have a higher one than the crystal and still carry more. A migration barrier leaves out the cost of forming the defect. Antisites weren't sought beside a guest, while one of the host's own defects stands for any small group that was found with that atom less or more. Too few measurements could be compared to pass or fail our migration barriers in conducting compounds. The mean error of r²SCAN was 1.56 eV for 3 loosely measured activation energies of guests in films of TiN (205% of their size, with all of ours too high). Such measurements disagree widely, and a film may have open gaps between its grains."], "members": [{"member": "(011) twin boundary", "r²SCAN": -0.79, "PBEsol": -0.72, "RPBE": -0.72}, {"member": "(101) twin boundary", "r²SCAN": -0.46, "PBEsol": -0.39, "RPBE": -0.4}, {"member": "(131) twin boundary", "r²SCAN": -1.13, "PBEsol": -1.18, "RPBE": -1.07}, {"member": "(113) twin boundary", "note": "For O as an interstitial, at the boundary: its route along [1-10] passes a form with an atom on another element's site, and such routes weren't sought systematically.", "r²SCAN": -2.11, "PBEsol": -2.05, "RPBE": -1.97}], "agreement": {"margin": 0.05, "all methods": {"on_each_member's_sign": {"agree": 4, "disagree": 0}, "on_each_pair's_order": {"agree": 6, "disagree": 0}}, "PBEsol against r²SCAN": {"on_each_member's_sign": {"agree": 4, "disagree": 0}, "on_each_pair's_order": {"agree": 6, "disagree": 0}, "mean_difference": 0.0375, "mean_absolute_difference_as_percent_of_the_mean_size": 5.6, "mean_absolute_difference_in_changes_between_members_as_percent_of_their_mean_size": 7.0}, "RPBE against r²SCAN": {"on_each_member's_sign": {"agree": 4, "disagree": 0}, "on_each_pair's_order": {"agree": 6, "disagree": 0}, "mean_difference": 0.0825, "mean_absolute_difference_as_percent_of_the_mean_size": 7.3, "mean_absolute_difference_in_changes_between_members_as_percent_of_their_mean_size": 4.7}}}, {"quantity": "migration barrier in the easiest direction less the perfect crystal's, in eV", "methods_and_checks": ["r²SCAN forms and saddles in the DFT code, from a learned potential's search, with the other methods as single points on those structures, scaled to their own lattices. They're at 0 K, with one defect in a small periodic cell. Each migration barrier counts from the lowest state in its own cell, so a boundary that binds the mover can have a higher one than the crystal and still carry more. A migration barrier leaves out the cost of forming the defect. Antisites weren't sought beside a guest, while one of the host's own defects stands for any small group that was found with that atom less or more. Too few measurements could be compared to pass or fail our migration barriers in conducting compounds. The mean error of r²SCAN was 1.56 eV for 3 loosely measured activation energies of guests in films of TiN (205% of their size, with all of ours too high). Such measurements disagree widely, and a film may have open gaps between its grains."], "members": [{"member": "(011) twin boundary", "r²SCAN": 0.32, "PBEsol": 0.32, "RPBE": 0.29}, {"member": "(101) twin boundary", "r²SCAN": 0.57, "PBEsol": 0.51, "RPBE": 0.5}, {"member": "(131) twin boundary", "r²SCAN": 1.0, "PBEsol": 1.04, "RPBE": 0.96}, {"member": "(113) twin boundary", "note": "For O as an interstitial, at the boundary: its route along [1-10] passes a form with an atom on another element's site, and such routes weren't sought systematically.", "r²SCAN": 1.13, "PBEsol": 1.29, "RPBE": 1.2}], "agreement": {"margin": 0.05, "all methods": {"on_each_member's_sign": {"agree": 4, "disagree": 0}, "on_each_pair's_order": {"agree": 6, "disagree": 0}}, "PBEsol against r²SCAN": {"on_each_member's_sign": {"agree": 4, "disagree": 0}, "on_each_pair's_order": {"agree": 6, "disagree": 0}, "mean_difference": 0.035, "mean_absolute_difference_as_percent_of_the_mean_size": 8.6, "mean_absolute_difference_in_changes_between_members_as_percent_of_their_mean_size": 24.5}, "RPBE against r²SCAN": {"on_each_member's_sign": {"agree": 4, "disagree": 0}, "on_each_pair's_order": {"agree": 6, "disagree": 0}, "mean_difference": -0.0175, "mean_absolute_difference_as_percent_of_the_mean_size": 7.0, "mean_absolute_difference_in_changes_between_members_as_percent_of_their_mean_size": 15.0}}}, {"quantity": "activation energy of that mover's dilute flux in the easiest direction less the perfect crystal's, in eV (with the segregation energy counted)", "methods_and_checks": ["r²SCAN forms and saddles in the DFT code, from a learned potential's search, with the other methods as single points on those structures, scaled to their own lattices. They're at 0 K, with one defect in a small periodic cell. Each migration barrier counts from the lowest state in its own cell, so a boundary that binds the mover can have a higher one than the crystal and still carry more. A migration barrier leaves out the cost of forming the defect. Antisites weren't sought beside a guest, while one of the host's own defects stands for any small group that was found with that atom less or more. Too few measurements could be compared to pass or fail our migration barriers in conducting compounds. The mean error of r²SCAN was 1.56 eV for 3 loosely measured activation energies of guests in films of TiN (205% of their size, with all of ours too high). Such measurements disagree widely, and a film may have open gaps between its grains."], "members": [{"member": "(011) twin boundary", "r²SCAN": -0.47, "PBEsol": -0.41, "RPBE": -0.43}, {"member": "(101) twin boundary", "r²SCAN": 0.11, "PBEsol": 0.13, "RPBE": 0.11}, {"member": "(131) twin boundary", "r²SCAN": -0.13, "PBEsol": -0.14, "RPBE": -0.11}, {"member": "(113) twin boundary", "note": "For O as an interstitial, at the boundary: its route along [1-10] passes a form with an atom on another element's site, and such routes weren't sought systematically.", "r²SCAN": -0.97, "PBEsol": -0.76, "RPBE": -0.77}], "agreement": {"margin": 0.05, "all methods": {"on_each_member's_sign": {"agree": 4, "disagree": 0}, "on_each_pair's_order": {"agree": 6, "disagree": 0}}, "PBEsol against r²SCAN": {"on_each_member's_sign": {"agree": 4, "disagree": 0}, "on_each_pair's_order": {"agree": 6, "disagree": 0}, "mean_difference": 0.07, "mean_absolute_difference_as_percent_of_the_mean_size": 17.9, "mean_absolute_difference_in_changes_between_members_as_percent_of_their_mean_size": 19.6}, "RPBE against r²SCAN": {"on_each_member's_sign": {"agree": 4, "disagree": 0}, "on_each_pair's_order": {"agree": 6, "disagree": 0}, "mean_difference": 0.065, "mean_absolute_difference_as_percent_of_the_mean_size": 15.5, "mean_absolute_difference_in_changes_between_members_as_percent_of_their_mean_size": 17.3}}}]}